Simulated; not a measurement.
{"material": "I-42d CdGeAs₂(101) on P6₃/m Si₃N₄(11-20)", "family": "junctions of semiconductors and insulators", "design": {"substrate": "Si3N4", "film": "CdGeAs2", "fit": 1}, "method": "One abrupt interface between two stoichiometric slabs in vacuum, at 0 K, with the film strained to the substrate. Indices are on the axes of each space group's standard setting. Each crystal was relaxed beforehand in r²SCAN+rVV10 in VASP. The learned potential PET-MAD ranked its faces and endings, and with D3 chose the arrangement, and but for magnetic metals and some other magnets set the film's thinning and inner displacements and each slab's far face, which DFT holds as they are. r²SCAN+rVV10 in our DFT code (PAW, 480 eV, dipole correction) relaxed up to 6 Å on each side of the interface, and the same atoms of each slab alone, for up to three pairs of endings. The values are those of the pair with the highest work of separation less the cost of its two cuts, which is the potential's less what the bare slabs gain in DFT. Band edges are those of the unstrained bulk crystals in HSE06, plus any spin–orbit shift from r²SCAN in VASP, lined up by the atoms' potentials in each slab's middle, and followed to the interface along any field there.", "check_against_measurements": {"summary": "The valence offsets were compared with published measurements on 103 pairs, whatever face was measured, and the conduction offsets on 40, many of them derived from measured gaps. They were 0.91 and 0.93 eV off (root mean square). Half of the valence offsets were within 0.38 eV, but 19 missed by over 1 eV, and the worst by 3.9 eV. Sorted afterwards, those with a face that is said to be made neutral by a partly filled plane, or with a warning of a field, did no better than predicting no change, and those with a gap of over 6 eV were about 1.2 eV off. The work and the dipole are unchecked. About a fifth of the library was added after this comparison: most of its magnets, ordered alloys and semimetals, every crystal of over 24 atoms, and those with Pr, Nd or a noble gas.", "properties": {"valence offset": {"bar": "missed, with a mean error in a change of 0.92 eV, against a bar of 0.35 and 1.76 for predicting no change", "least_change_taken_as_resolved": "0.95 eV"}, "conduction offset": {"bar": "missed, with a mean error in a change of 0.70 eV, against a bar of 0.35 and 1.42 for predicting no change", "least_change_taken_as_resolved": "0.95 eV"}}}, "known_limit": "Our DFT code often warns that a k-mesh, which is shifted off Γ, lacks the crystal's symmetry. For 107 bulk crystals with that warning, the HSE06 gaps were within 0.1 eV of VASP's. Its effect on the slabs is untested.", "warnings": ["Nothing tests how far the two crystals would react in time, or whether this interface could be grown. Other faces, endings or oxygen contents can give very different values."], "caution": "Some of these results are doubtful; see the notes after them.", "substrate": {"formula": "Si3N4", "space_group": "P6_3/m", "lattice_lengths_A": [7.597, 7.597, 2.903], "face": "(11-20)", "cells_in_the_ending": 1, "outer_planes_before_relaxing": "Si₂N, N at 1.1 Å, N at 1.4 Å, SiN₂ at 2.3 Å (the cut goes through a plane of Si₂N₂, and leaves it partly filled, with Si₂N)", "on_the_relaxed_bare_face": "each element's outermost atom lies at a depth of 0.0 Å for N and 0.1 Å for Si", "hse06_gap_eV": 5.79, "r2scan_rvv10_gap_without_spin_orbit_coupling_eV": 4.97, "spin_orbit_coupling_included": false, "bare_ionisation_energy_eV": 6.31, "bare_electron_affinity_eV": 0.52}, "film": {"formula": "CdGeAs2", "space_group": "I-42d", "lattice_lengths_A": [5.96, 5.96, 11.266], "face": "(101)", "cells_in_the_ending": 2, "outer_planes_before_relaxing": "Cd, As at 0.7 Å, Cd at 1.3 Å, As₂ at 2.1 Å", "on_the_relaxed_bare_face": "each element's outermost atom lies at a depth of 0.0 Å for As, 0.5 Å for Cd and 2.1 Å for Ge", "note": "The lattice lengths are the unstrained crystal's, and the bare levels the strained film's.", "hse06_gap_eV": 0.45, "r2scan_rvv10_gap_without_spin_orbit_coupling_eV": 0.15, "spin_orbit_coupling_included": true, "bare_ionisation_energy_eV": 4.88, "bare_electron_affinity_eV": 4.42}, "fit": "2 cells of CdGeAs₂(101) on 2 of Si₃N₄(11-20), with [010] along [0001], in 76.4 Å² and 220 atoms; the film is strained by +3.2% and −2.6% in the plane and +0.2% along its normal", "values": {"valence_offset_eV": 0.64, "conduction_offset_eV": -4.69, "work_of_separation_J_per_m2": 2.08, "shortest_distance_across_A": 1.87, "interface_dipole_eV": -0.79, "alignment": "straddling (type I), with the lower conduction edge in CdGeAs₂ and the higher valence edge in CdGeAs₂"}, "standard_errors": {"valence_offset_eV": 0.2, "conduction_offset_eV": 0.2, "interface_dipole_eV": 0.2}, "definitions": {"valence_offset_eV": "The film's valence edge less the substrate's.", "conduction_offset_eV": "The film's conduction edge less the substrate's.", "work_of_separation_J_per_m2": "The energy to part the interface into two relaxed slabs, with the film still strained.", "shortest_distance_across_A": "The shortest distance between an atom of the substrate and one of the film.", "interface_dipole_eV": "How far joining raises the film's levels against the substrate's, from where a common vacuum level puts them.", "standard_errors": "Rough allowances for tied endings, a field in a slab, charge in r²SCAN's bands or a semimetal's gap on the k-mesh. They aren't statistical, and leave out the method's own error."}, "search": ["the learned potential PET-MAD, with D3's dispersion, relaxed 32 placings of 2 pairs of endings, and has a work of separation of 2.09 J/m² for this one", "Si₃N₄ ends, before relaxing and in one cell of its face, in Si₂N, N at 1.1 Å, N at 1.4 Å, SiN₂ at 2.3 Å (the cut goes through a plane of Si₂N₂, and leaves it partly filled, with Si₂N)", "CdGeAs₂(101) is made neutral by a partly filled outer plane, and ends, before relaxing and in 2 cells of its face, in Cd, As at 0.7 Å, Cd at 1.3 Å, As₂ at 2.1 Å"], "other_endings": ["in the same DFT with Si₃N₄ ending in N, Si₂N at 1.0 Å, N at 1.4 Å, SiN₂ at 2.4 Å (the cut goes through a plane of Si₂N₂, and leaves it partly filled, with N), which ranks 0.12 J/m² behind: valence offset +3.67 eV, conduction offset −1.66 eV, dipole −1.50 eV and work of separation 1.48 J/m², with a bare ionisation energy of 10.05 eV for Si₃N₄ and As–N nearest across (its joined cell's furthest atom, of Cd, moved 3.15 Å; less sure, for a field in a slab, states deep in a bare slab's gap and a rearranged joined cell)"], "bonding": "shortest distance across 1.87 Å (As–N, the film's atom first); contacts within 1.17 times their covalent radii and 0.7 Å of both atoms' shortest: As–N 1.3 per nm² at 1.87 Å, Cd–N 3.9 per nm² at 2.15–2.22 Å, Ge–Si 1.3 per nm² at 2.38 Å, As–Si 3.9 per nm² at 2.44–2.49 Å", "structure": {"cell_A": [[5.805, 0.0, 0.0], [0.0, 13.159, 0.0], [0.0, 0.0, 60.48]], "symbols": "Si N Si N N Si N N Si N N Si N Si Si N Si N N Si N N Si N N Si N Si Si N Si N N Si N N Si N N Si N Si Si N Si N N Si N N Si N N Si N Si Si N Si N N Si N N Si N N Si N Si Si N Si N N Si N N Si N N Si N Si Si N Si N N Si N N Si N N Si N Si Si N Si N N Si N N Si N N Si N Si Si N Si N N Si N N Si N N Si N Si Si N Si N N Si N N Si N N Si N Si Cd As Cd As As Ge Ge As As Ge Ge As As Cd Cd As As Cd Cd As As Ge Ge As As Ge Ge As As Cd Cd As As Cd Cd As As Ge Ge As As Ge Ge As As Cd Cd As As Cd Cd As As Ge Ge As As Ge Ge As As Cd Cd As As Cd Cd As As Ge Ge As As Ge Ge As As Cd As Cd", "substrate_atoms": 140, "positions_from_the_learned_potential_A": [[0.72, 1.4, 7.09], [2.17, 0.31, 7.1], [2.18, 12.03, 7.91], [0.72, 11.3, 8.3], [0.72, 2.19, 8.59], [2.17, 2.75, 9.43], [2.18, 4.4, 9.65], [0.73, 8.76, 9.61], [0.73, 10.37, 9.92], [2.18, 11.07, 10.6], [2.18, 1.89, 10.96], [0.73, 7.73, 10.96], [2.18, 6.8, 11.07], [2.18, 5.08, 11.2], [0.72, 1.51, 11.82], [0.72, 12.95, 12.04], [2.18, 12.02, 12.06], [0.72, 4.63, 12.07], [0.73, 8.77, 12.4], [2.18, 9.24, 13.19], [2.18, 10.97, 13.41], [0.73, 2.19, 13.41], [0.73, 3.91, 13.63], [2.18, 4.41, 14.43], [2.18, 8.55, 14.78], [0.73, 1.15, 14.79], [2.18, 0.2, 14.82], [2.18, 11.64, 15.0], [0.73, 8.1, 15.62], [0.73, 6.38, 15.8], [2.18, 5.43, 15.83], [0.73, 11.19, 15.84], [0.73, 2.17, 16.19], [2.18, 2.67, 16.99], [2.18, 4.39, 17.21], [0.73, 8.77, 17.21], [0.73, 10.49, 17.42], [2.18, 10.99, 18.23], [2.18, 1.97, 18.58], [0.73, 7.73, 18.59], [2.18, 6.78, 18.62], [2.18, 5.06, 18.8], [0.73, 1.52, 19.42], [0.73, 12.96, 19.6], [2.18, 12.01, 19.63], [0.73, 4.61, 19.64], [0.73, 8.75, 19.99], [2.18, 9.25, 20.79], [2.18, 10.97, 21.01], [0.73, 2.19, 21.0], [0.73, 3.91, 21.23], [2.18, 4.42, 22.01], [2.18, 8.53, 22.37], [0.73, 1.15, 22.38], [2.19, 0.21, 22.41], [2.18, 11.65, 22.6], [0.72, 8.08, 23.24], [0.73, 6.37, 23.42], [2.18, 5.41, 23.46], [0.71, 11.27, 23.44], [0.73, 2.17, 23.76], [2.17, 2.79, 24.54], [2.18, 4.43, 24.83], [0.72, 8.81, 24.74], [0.71, 10.44, 24.94], [2.2, 10.9, 25.7], [2.13, 2.05, 26.16], [0.71, 1.4, 26.82], [0.71, 12.85, 26.83], [2.14, 11.95, 27.01], [3.63, 1.4, 7.09], [5.08, 0.31, 7.1], [5.08, 12.03, 7.91], [3.63, 11.3, 8.3], [3.63, 2.19, 8.59], [5.08, 2.75, 9.43], [5.08, 4.4, 9.65], [3.63, 8.76, 9.61], [3.63, 10.37, 9.92], [5.08, 11.07, 10.6], [5.08, 1.89, 10.96], [3.63, 7.73, 10.96], [5.08, 6.8, 11.07], [5.08, 5.08, 11.2], [3.63, 1.51, 11.82], [3.63, 12.95, 12.04], [5.08, 12.02, 12.06], [3.63, 4.63, 12.07], [3.63, 8.77, 12.4], [5.08, 9.24, 13.19], [5.08, 10.97, 13.41], [3.63, 2.19, 13.41], [3.63, 3.91, 13.63], [5.08, 4.41, 14.43], [5.08, 8.55, 14.78], [3.63, 1.15, 14.79], [5.08, 0.2, 14.82], [5.08, 11.64, 15.0], [3.63, 8.1, 15.62], [3.63, 6.38, 15.8], [5.08, 5.43, 15.83], [3.63, 11.19, 15.84], [3.63, 2.17, 16.19], [5.08, 2.67, 16.99], [5.08, 4.39, 17.21], [3.63, 8.77, 17.21], [3.63, 10.49, 17.42], [5.08, 10.99, 18.23], [5.08, 1.97, 18.58], [3.63, 7.73, 18.59], [5.08, 6.78, 18.62], [5.08, 5.06, 18.8], [3.63, 1.52, 19.42], [3.63, 12.96, 19.6], [5.08, 12.01, 19.63], [3.63, 4.61, 19.64], [3.63, 8.75, 19.99], [5.08, 9.25, 20.79], [5.08, 10.97, 21.0], [3.63, 2.2, 21.0], [3.63, 3.92, 21.23], [5.08, 4.41, 22.02], [5.08, 8.53, 22.36], [3.62, 1.17, 22.38], [5.07, 0.22, 22.4], [5.07, 11.66, 22.58], [3.63, 8.04, 23.18], [3.64, 6.35, 23.4], [5.09, 5.39, 23.48], [3.64, 11.16, 23.43], [3.61, 2.21, 23.76], [5.08, 2.76, 24.53], [5.11, 4.4, 24.85], [3.65, 8.67, 24.81], [3.64, 10.37, 24.97], [5.04, 10.86, 25.9], [5.08, 1.87, 26.04], [3.6, 1.61, 26.89], [3.51, 13.01, 27.02], [5.0, 12.09, 27.09], [2.98, 11.49, 52.94], [1.06, 13.03, 53.39], [2.57, 1.65, 52.14], [1.37, 4.0, 51.88], [4.76, 10.14, 51.74], [2.72, 5.62, 50.73], [0.18, 12.25, 51.26], [4.62, 1.08, 50.58], [1.71, 7.77, 50.93], [0.09, 3.08, 49.98], [3.09, 9.63, 49.98], [4.58, 5.08, 49.37], [1.64, 11.56, 49.41], [0.26, 7.21, 48.72], [3.01, 0.5, 48.59], [1.43, 2.52, 47.99], [4.36, 9.08, 47.97], [3.03, 4.51, 47.34], [0.13, 11.08, 47.34], [1.61, 6.58, 46.5], [4.51, 13.16, 46.5], [3.03, 8.51, 46.0], [0.13, 1.94, 46.0], [4.65, 3.94, 45.34], [1.75, 10.51, 45.34], [0.13, 5.93, 44.68], [3.03, 12.51, 44.68], [4.51, 7.88, 44.18], [1.61, 1.3, 44.18], [0.13, 9.95, 43.35], [3.03, 3.37, 43.35], [1.44, 5.38, 42.7], [4.34, 11.96, 42.7], [3.03, 7.38, 42.05], [0.13, 0.8, 42.05], [1.61, 9.45, 41.22], [4.51, 2.87, 41.22], [3.03, 11.39, 40.72], [0.13, 4.81, 40.72], [4.65, 6.81, 40.06], [1.75, 0.23, 40.06], [0.13, 8.81, 39.4], [3.03, 2.23, 39.4], [4.51, 10.76, 38.9], [1.61, 4.18, 38.9], [0.13, 12.83, 38.07], [3.03, 6.25, 38.07], [1.44, 8.26, 37.42], [4.34, 1.68, 37.42], [3.03, 10.26, 36.77], [0.13, 3.68, 36.77], [1.61, 12.33, 35.94], [4.51, 5.75, 35.94], [3.03, 1.11, 35.44], [0.13, 7.69, 35.44], [4.65, 9.69, 34.78], [1.75, 3.11, 34.78], [0.13, 11.69, 34.12], [3.03, 5.11, 34.12], [4.51, 0.47, 33.62], [1.61, 7.05, 33.62], [0.13, 2.55, 32.79], [3.03, 9.13, 32.79], [1.55, 11.17, 32.25], [4.35, 4.6, 32.11], [3.11, 13.11, 31.4], [0.23, 6.53, 31.34], [1.71, 2.11, 30.85], [4.53, 8.6, 30.67], [2.93, 4.11, 30.18], [0.26, 10.47, 30.37], [4.89, 12.39, 29.52], [1.67, 6.03, 29.09], [0.2, 1.56, 29.14], [3.2, 8.11, 28.61], [4.4, 3.27, 28.47], [1.59, 9.99, 28.43], [0.77, 5.08, 26.41], [3.64, 7.38, 26.17], [0.41, 8.05, 26.75]], "relaxed_positions_A": [[0.72, 1.4, 7.09], [2.17, 0.31, 7.1], [2.18, 12.03, 7.91], [0.72, 11.3, 8.3], [0.72, 2.19, 8.59], [2.17, 2.75, 9.43], [2.18, 4.4, 9.65], [0.73, 8.76, 9.61], [0.73, 10.37, 9.92], [2.18, 11.07, 10.6], [2.18, 1.89, 10.96], [0.73, 7.73, 10.96], [2.18, 6.8, 11.07], [2.18, 5.08, 11.2], [0.72, 1.51, 11.82], [0.72, 12.95, 12.04], [2.18, 12.02, 12.06], [0.72, 4.63, 12.07], [0.73, 8.77, 12.4], [2.18, 9.24, 13.19], [2.18, 10.97, 13.41], [0.73, 2.19, 13.41], [0.73, 3.91, 13.63], [2.18, 4.41, 14.43], [2.18, 8.55, 14.78], [0.73, 1.15, 14.79], [2.18, 0.2, 14.82], [2.18, 11.64, 15.0], [0.73, 8.1, 15.62], [0.73, 6.38, 15.8], [2.18, 5.43, 15.83], [0.73, 11.19, 15.84], [0.73, 2.17, 16.19], [2.18, 2.67, 16.99], [2.18, 4.39, 17.21], [0.73, 8.77, 17.21], [0.73, 10.49, 17.42], [2.18, 10.99, 18.23], [2.18, 1.97, 18.58], [0.73, 7.73, 18.59], [2.18, 6.78, 18.62], [2.18, 5.06, 18.8], [0.73, 1.52, 19.42], [0.73, 12.96, 19.6], [2.18, 12.01, 19.63], [0.73, 4.61, 19.64], [0.73, 8.75, 19.99], [2.18, 9.25, 20.79], [2.18, 10.97, 21.02], [0.73, 2.2, 21.01], [0.73, 3.92, 21.22], [2.18, 4.43, 22.02], [2.18, 8.53, 22.38], [0.73, 1.15, 22.38], [2.18, 0.2, 22.42], [2.18, 11.65, 22.6], [0.72, 8.08, 23.25], [0.72, 6.37, 23.46], [2.17, 5.41, 23.47], [0.71, 11.26, 23.45], [0.73, 2.16, 23.78], [2.17, 2.77, 24.55], [2.17, 4.42, 24.84], [0.72, 8.8, 24.77], [0.71, 10.44, 24.96], [2.2, 10.91, 25.73], [2.13, 2.06, 26.19], [0.7, 1.41, 26.85], [0.71, 12.86, 26.88], [2.14, 11.96, 27.03], [3.63, 1.4, 7.09], [5.08, 0.31, 7.1], [5.08, 12.03, 7.91], [3.63, 11.3, 8.3], [3.63, 2.19, 8.59], [5.08, 2.75, 9.43], [5.08, 4.4, 9.65], [3.63, 8.76, 9.61], [3.63, 10.37, 9.92], [5.08, 11.07, 10.6], [5.08, 1.89, 10.96], [3.63, 7.73, 10.96], [5.08, 6.8, 11.07], [5.08, 5.08, 11.2], [3.63, 1.51, 11.82], [3.63, 12.95, 12.04], [5.08, 12.02, 12.06], [3.63, 4.63, 12.07], [3.63, 8.77, 12.4], [5.08, 9.24, 13.19], [5.08, 10.97, 13.41], [3.63, 2.19, 13.41], [3.63, 3.91, 13.63], [5.08, 4.41, 14.43], [5.08, 8.55, 14.78], [3.63, 1.15, 14.79], [5.08, 0.2, 14.82], [5.08, 11.64, 15.0], [3.63, 8.1, 15.62], [3.63, 6.38, 15.8], [5.08, 5.43, 15.83], [3.63, 11.19, 15.84], [3.63, 2.17, 16.19], [5.08, 2.67, 16.99], [5.08, 4.39, 17.21], [3.63, 8.77, 17.21], [3.63, 10.49, 17.42], [5.08, 10.99, 18.23], [5.08, 1.97, 18.58], [3.63, 7.73, 18.59], [5.08, 6.78, 18.62], [5.08, 5.06, 18.8], [3.63, 1.52, 19.42], [3.63, 12.96, 19.6], [5.08, 12.01, 19.63], [3.63, 4.61, 19.64], [3.63, 8.75, 19.99], [5.08, 9.25, 20.79], [5.08, 10.97, 21.01], [3.63, 2.2, 21.01], [3.63, 3.92, 21.22], [5.08, 4.41, 22.04], [5.08, 8.53, 22.37], [3.62, 1.17, 22.38], [5.07, 0.21, 22.41], [5.07, 11.65, 22.58], [3.63, 8.05, 23.18], [3.64, 6.36, 23.44], [5.09, 5.39, 23.49], [3.64, 11.16, 23.44], [3.61, 2.19, 23.78], [5.08, 2.74, 24.53], [5.1, 4.39, 24.86], [3.63, 8.69, 24.82], [3.64, 10.38, 24.98], [5.04, 10.87, 25.92], [5.07, 1.87, 26.06], [3.61, 1.61, 26.91], [3.52, 13.01, 27.07], [5.01, 12.09, 27.12], [2.99, 11.52, 52.97], [1.07, 13.06, 53.42], [2.57, 1.69, 52.17], [1.37, 4.03, 51.9], [4.76, 10.18, 51.77], [2.73, 5.66, 50.75], [0.18, 12.28, 51.29], [4.62, 1.11, 50.61], [1.71, 7.81, 50.96], [0.09, 3.11, 50.01], [3.09, 9.66, 50.01], [4.58, 5.11, 49.39], [1.64, 11.6, 49.43], [0.26, 7.24, 48.75], [3.01, 0.53, 48.62], [1.43, 2.55, 48.02], [4.36, 9.11, 48.0], [3.03, 4.54, 47.36], [0.13, 11.12, 47.36], [1.61, 6.61, 46.53], [4.51, 13.19, 46.53], [3.04, 8.55, 46.03], [0.13, 1.97, 46.03], [4.66, 3.97, 45.37], [1.75, 10.55, 45.37], [0.13, 5.97, 44.71], [3.03, 12.55, 44.71], [4.51, 7.91, 44.2], [1.61, 1.33, 44.2], [0.13, 9.98, 43.37], [3.04, 3.4, 43.37], [1.44, 5.41, 42.73], [4.35, 11.99, 42.73], [3.03, 7.42, 42.08], [0.13, 0.84, 42.08], [1.61, 9.49, 41.25], [4.51, 2.91, 41.25], [3.04, 11.42, 40.75], [0.13, 4.85, 40.75], [4.66, 6.85, 40.09], [1.75, 0.27, 40.09], [0.13, 8.85, 39.43], [3.03, 2.27, 39.43], [4.51, 10.79, 38.92], [1.61, 4.21, 38.92], [0.13, 12.86, 38.09], [3.04, 6.28, 38.09], [1.44, 8.29, 37.45], [4.35, 1.71, 37.45], [3.03, 10.29, 36.8], [0.13, 3.71, 36.8], [1.61, 12.36, 35.97], [4.51, 5.79, 35.97], [3.04, 1.14, 35.47], [0.13, 7.72, 35.47], [4.66, 9.72, 34.81], [1.75, 3.14, 34.81], [0.13, 11.72, 34.15], [3.03, 5.14, 34.15], [4.51, 0.51, 33.64], [1.61, 7.09, 33.64], [0.13, 2.58, 32.81], [3.04, 9.16, 32.81], [1.55, 11.2, 32.28], [4.35, 4.65, 32.13], [3.13, 13.13, 31.41], [0.27, 6.56, 31.33], [1.72, 2.13, 30.88], [4.52, 8.61, 30.68], [2.92, 4.14, 30.2], [0.27, 10.48, 30.41], [4.91, 12.39, 29.56], [1.71, 6.06, 29.07], [0.19, 1.59, 29.17], [3.24, 8.15, 28.58], [4.39, 3.27, 28.51], [1.59, 10.0, 28.46], [0.75, 5.05, 26.4], [3.62, 7.37, 26.15], [0.38, 8.04, 26.76]], "largest_force_eV_per_A": 0.05}, "notes_on_the_results": {"warnings": ["The slab of Si₃N₄ carries a field, by which its levels are put 0.31 eV lower at the interface than in its middle. The values are less sure for that.", "Alone, the slab of Si₃N₄ has states deep in its gap, as a face that isn't fully reconstructed does. Its bare levels, the dipole and the work may therefore be far from a real surface's, and so may the line-up where the crystals hardly bond.", "CdGeAs₂'s bare levels, and so the dipole, are those of its partly filled plane, and may be far from a real surface's. So may the line-up, where the crystals hardly bond.", "In r²SCAN's narrower gaps the two crystals' bands overlap, so charge that passes between them may make the offsets too small.", "The joined cell has rearranged, moving an atom of Cd in CdGeAs₂ by 1.5 Å, and another search could end elsewhere.", "The crystals have begun to react or mix, and the values include that. These atoms have lost at least half of their shortest bonds to their own crystal, and are bonded to the other: 1 Cd of CdGeAs₂ (from As to N).", "Alone, the slab of Si₃N₄ has rearranged, moving an atom of Si by 1.3 Å. Its bare levels are that slab's, and the work is measured against it."]}, "run_times": ["structure search with the learned potential PET-MAD and D3 (220 atoms): 1,183 s on 16 vCPUs (AMD EPYC).", "r²SCAN+rVV10 potentials and edges of a bulk crystal in our DFT code, 2 runs (8 to 14 atoms): 7 to 8 s each on 16 vCPUs (AMD EPYC).", "HSE06 band edges of a bulk crystal in our DFT code, 2 runs (8 to 14 atoms): 12 to 21 s each on 16 vCPUs (AMD EPYC).", "r²SCAN+rVV10 relaxation of a slab in our DFT code, 5 runs (80 to 220 atoms): 143 to 1,520 s each on 16 vCPUs (AMD EPYC).", "r²SCAN+rVV10 single point of a slab in our DFT code, 5 runs (80 to 220 atoms): 61 to 416 s each on 16 vCPUs (AMD EPYC, Intel Xeon)."]}